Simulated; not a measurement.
{"material": "R-3m Ti₅Al₂C₃(0001) on Fm-3m HfO₂(111)", "family": "metals on semiconductors and insulators", "design": {"substrate": "HfO2 Fm-3m", "film": "Ti5Al2C3", "fit": 1}, "method": "One abrupt interface between two stoichiometric slabs in vacuum, at 0 K, with the film strained to the substrate. Indices are on the axes of each space group's standard setting. Each crystal was relaxed beforehand in r²SCAN+rVV10 in VASP. The learned potential PET-MAD ranked its faces and endings, and with D3 chose the arrangement, and but for magnetic metals and some other magnets set the film's thinning and inner displacements and each slab's far face, which DFT holds as they are. r²SCAN+rVV10 in our DFT code (PAW, 480 eV, dipole correction) relaxed up to 6 Å on each side of the interface, and the same atoms of each slab alone, for up to three pairs of endings. The values are those of the pair with the highest work of separation less the cost of its two cuts, which is the potential's less what the bare slabs gain in DFT. Band edges are those of the unstrained bulk crystals in HSE06, plus any spin–orbit shift from r²SCAN in VASP, lined up by the atoms' potentials in each slab's middle, and followed to the interface along any field there.", "check_against_measurements": {"summary": "The barriers were compared with published measurements on 249 pairs, whatever face was measured and with a pair's two barriers related by its measured gap, and were 0.45 eV off for electrons and 0.53 for holes (root mean square), with the largest misses on wide gaps. Their differences between two substrates under one metal beat predicting none, though for electrons only narrowly without the gaps of over 5 eV, but those between two metals on one substrate didn't: they were 0.44 eV off against 0.38, though 70% of those measured at 0.2 eV or more had the right sign. The works were compared with those of 62 pairs, mostly from liquid drops on ceramics or glass and then raised by 28% (the median by which the solid metals' calculated surface energies exceed their liquids' measured surface tensions), and were 0.76 J/m² too high on average, most of all on nitrides, SiC and diamond, and their differences were worse than predicting none (1.04 against 0.54 J/m²). The dipole is unchecked. Where two metals' barriers were calculated to differ by 0.65 eV or more, the measured difference was typically a third of that, so a ranking of metals is the calculation's, and may not hold in real contacts. The 25 electron barriers that were calculated at 0.6 eV or less, with 1.5 eV or more for holes, were 0.5 eV too low on average. About a fifth of the library was added after this comparison: most of its magnets, ordered alloys and semimetals, every crystal of over 24 atoms, and those with Pr, Nd or a noble gas. Eleven electron barriers with those metals, seven of them Cr's, were then 0.77 eV off, or 0.43 without Cr on BN, which was 2.2 eV too low. Three more were stopped unfinished.", "properties": {"electron barrier": {"bar": "missed, with an error in a change of substrate of 0.63 eV, against a bar of 0.40 and 1.31 for predicting no change", "least_change_taken_as_resolved": "0.65 eV"}, "hole barrier": {"bar": "missed, with an error in a change of substrate of 0.80 eV, against a bar of 0.40 and 1.71 for predicting no change", "least_change_taken_as_resolved": "0.8 eV"}}, "failed": {"a barrier's change between two metals on one substrate": "an error of 0.44 eV, against a bar of 0.40 and 0.38 for predicting no change", "work of separation": "an error in a change of 1.04 J/m², against a bar of 0.45 and 0.54 for predicting no change"}}, "known_limit": "Against measurements of liquid metals on crystals with a gap, this method's works of separation did worse than predicting no change. They are those of ideal, clean faces, and can be many times the measured ones, above all on diamond, SiC and nitrides. Our DFT code often warns that a k-mesh, which is shifted off Γ, lacks the crystal's symmetry. For 107 bulk crystals with that warning, the HSE06 gaps were within 0.1 eV of VASP's. Its effect on the slabs is untested.", "warnings": ["Nothing tests how far the two crystals would react in time, or whether this interface could be grown. Other faces, endings or oxygen contents can give very different values."], "substrate": {"formula": "HfO2", "space_group": "Fm-3m", "lattice_lengths_A": [5.038, 5.038, 5.038], "face": "(111)", "cells_in_the_ending": 1, "outer_planes_before_relaxing": "O, Hf at 0.7 Å, O at 1.5 Å, O at 2.9 Å", "on_the_relaxed_bare_face": "each element's outermost atom lies at a depth of 0.0 Å for O and 0.8 Å for Hf", "hse06_gap_eV": 5.43, "r2scan_rvv10_gap_without_spin_orbit_coupling_eV": 4.29, "spin_orbit_coupling_included": true, "bare_ionisation_energy_eV": 7.87, "bare_electron_affinity_eV": 2.43}, "film": {"formula": "Ti5Al2C3", "space_group": "R-3m", "lattice_lengths_A": [3.061, 3.061, 48.44], "face": "(0001)", "cells_in_the_ending": 1, "outer_planes_before_relaxing": "Ti, C at 1.1 Å, Ti at 2.4 Å", "on_the_relaxed_bare_face": "each element's outermost atom lies at a depth of 0.0 Å for Ti, 1.0 Å for C and 7.0 Å for Al", "note": "The lattice lengths are the unstrained crystal's, and the bare levels the strained film's.", "bare_work_function_eV": 4.79}, "fit": "4 cells of Ti₅Al₂C₃(0001) on 3 of HfO₂(111), with [11-20] along [1-21], in 33.0 Å² and 103 atoms; the film is strained by +0.8% and +0.8% in the plane and −0.4% along its normal", "values": {"electron_barrier_eV": 1.0, "hole_barrier_eV": 4.43, "work_of_separation_J_per_m2": 2.08, "shortest_distance_across_A": 2.12, "interface_dipole_eV": 1.36}, "standard_errors": {}, "definitions": {"electron_barrier_eV": "The substrate's conduction edge less the Fermi level.", "hole_barrier_eV": "The Fermi level less the substrate's valence edge.", "work_of_separation_J_per_m2": "The energy to part the interface into two relaxed slabs, with the film still strained.", "shortest_distance_across_A": "The shortest distance between an atom of the substrate and one of the film.", "interface_dipole_eV": "How far joining raises the film's levels against the substrate's, from where a common vacuum level puts them."}, "search": ["the learned potential PET-MAD, with D3's dispersion, relaxed 30 placings of 3 pairs of endings, and has a work of separation of 2.87 J/m² for this one", "HfO₂ ends, before relaxing and in one cell of its face, in O, Hf at 0.7 Å, O at 1.5 Å, O at 2.9 Å", "Ti₅Al₂C₃ ends, before relaxing and in one cell of its face, in Ti, C at 1.1 Å, Ti at 2.4 Å"], "other_endings": ["in the same DFT with Ti₅Al₂C₃ ending in Al, Ti at 2.3 Å, which ranks 1.04 J/m² behind: electron barrier 0.61 eV, hole barrier 4.82 eV, dipole +1.33 eV and work of separation 1.07 J/m², with a bare work function of 4.38 eV for Ti₅Al₂C₃ and Al–O nearest across (its joined cell's furthest atom, of O, moved 0.45 Å)", "in the same DFT with Ti₅Al₂C₃ ending in Al, Ti at 2.3 Å, which ranks 1.08 J/m² behind: electron barrier 0.60 eV, hole barrier 4.83 eV, dipole +1.28 eV and work of separation 1.01 J/m², with a bare work function of 4.31 eV for Ti₅Al₂C₃ and Al–O nearest across (its joined cell's furthest atom, of O, moved 0.45 Å)"], "bonding": "shortest distance across 2.12 Å (Ti–O, the film's atom first); contacts within 1.17 times their covalent radii and 0.7 Å of both atoms' shortest: Ti–O 15.2 per nm² at 2.12–2.59 Å, Ti–Hf 3.0 per nm² at 3.07 Å", "structure": {"cell_A": [[0.0, 6.17, 0.0], [-5.344, -3.085, 0.0], [0.0, 0.0, 48.0]], "symbols": "O Hf O O Hf O O Hf O O Hf O O Hf O O Hf O O Hf O O Hf O O Hf O O Hf O O Hf O O Hf O O Hf O O Hf O O Hf O O Hf O O Hf O O Hf O O Hf O O Hf O O Hf O Al Ti C Ti Al Ti C Ti C Ti Al Ti C Ti Al Ti C Ti C Ti Al Ti C Ti Al Ti C Ti C Ti Al Ti C Ti Al Ti C Ti C Ti", "substrate_atoms": 63, "positions_from_the_learned_potential_A": [[-3.56, 2.06, 6.64], [-3.57, -0.01, 7.44], [-1.78, 1.03, 8.17], [-3.56, -0.0, 9.57], [-1.79, 1.03, 10.31], [-3.56, 2.06, 11.04], [-1.78, 1.03, 12.51], [-3.56, 2.06, 13.24], [-3.56, 0.0, 13.96], [-3.56, 2.06, 15.42], [-3.56, 0.0, 16.14], [-1.78, 1.03, 16.87], [-3.56, 0.0, 18.33], [-1.78, 1.03, 19.05], [-3.56, 2.06, 19.78], [-1.77, 1.03, 21.29], [-3.55, 2.05, 21.91], [-3.56, -0.03, 22.71], [-3.51, 1.98, 24.24], [-3.62, -0.07, 24.84], [-1.6, 1.09, 26.08], [-5.34, -1.03, 6.64], [-0.0, 6.16, 7.44], [-3.56, 4.11, 8.17], [-5.34, 3.08, 9.57], [-3.57, -2.06, 10.31], [-0.0, 2.06, 11.04], [-3.56, -2.06, 12.51], [-5.34, -1.03, 13.24], [-0.0, 0.0, 13.96], [-5.34, -1.03, 15.42], [-0.0, 0.0, 16.14], [-3.56, -2.06, 16.87], [-0.0, 0.0, 18.33], [-3.56, 4.11, 19.05], [-5.34, -1.03, 19.78], [-3.57, -2.06, 21.25], [-5.34, -1.02, 21.91], [-5.31, 3.07, 22.74], [-0.05, 2.09, 24.2], [-5.3, 3.08, 24.82], [-3.6, 4.09, 25.62], [-1.78, 5.14, 6.64], [-1.78, 3.08, 7.44], [-5.34, 1.03, 8.17], [-1.78, 3.08, 9.57], [-0.01, 4.11, 10.31], [-1.78, 5.14, 11.04], [-0.0, 4.11, 12.51], [-1.78, -1.03, 13.24], [-1.78, 3.09, 13.96], [-1.78, -1.03, 15.42], [-1.78, 3.09, 16.14], [-0.0, 4.11, 16.87], [-1.78, 3.09, 18.33], [0.0, 4.11, 19.05], [-1.78, -1.03, 19.78], [-5.34, 1.03, 21.28], [-1.79, 5.13, 21.91], [-1.81, 3.13, 22.73], [-1.76, -0.97, 24.27], [-1.82, 3.11, 24.86], [-5.29, 1.07, 25.93], [-2.57, 2.62, 41.36], [-4.36, 2.61, 39.14], [-3.47, 4.16, 37.99], [-2.58, 2.61, 36.85], [-4.36, 2.61, 34.61], [-2.58, 2.61, 32.33], [-3.47, 4.15, 31.28], [-4.36, 2.6, 29.97], [-2.57, 2.61, 28.7], [-3.47, 4.16, 27.63], [-2.57, -0.47, 41.36], [-4.36, -0.47, 39.14], [-3.47, 1.07, 37.99], [-2.58, -0.47, 36.85], [-4.36, -0.47, 34.61], [-2.58, -0.48, 32.33], [-3.47, 1.06, 31.27], [-4.38, -0.48, 29.98], [-2.6, -0.46, 28.71], [-3.46, 1.08, 27.64], [-5.24, 1.08, 41.36], [-1.69, 4.16, 39.14], [-0.8, 5.7, 37.99], [-5.25, 1.07, 36.85], [-1.69, 4.16, 34.61], [-5.26, 1.07, 32.33], [-0.8, 5.7, 31.28], [-1.69, 4.16, 29.98], [-5.25, 1.07, 28.73], [-0.85, 5.68, 27.65], [-5.24, -2.01, 41.36], [-1.69, 1.07, 39.14], [-0.8, 2.61, 37.99], [-5.25, -2.01, 36.85], [-1.69, 1.07, 34.61], [-5.26, -2.02, 32.33], [-0.8, 2.61, 31.27], [-1.69, 1.07, 29.99], [-5.26, -2.05, 28.68], [-0.79, 2.6, 27.64]], "relaxed_positions_A": [[-3.56, 2.06, 6.64], [-3.57, -0.01, 7.44], [-1.78, 1.03, 8.17], [-3.56, -0.0, 9.57], [-1.79, 1.03, 10.31], [-3.56, 2.06, 11.04], [-1.78, 1.03, 12.51], [-3.56, 2.06, 13.24], [-3.56, 0.0, 13.96], [-3.56, 2.06, 15.42], [-3.56, 0.0, 16.14], [-1.78, 1.03, 16.87], [-3.56, 0.0, 18.33], [-1.78, 1.03, 19.05], [-3.56, 2.06, 19.78], [-1.73, 1.01, 21.27], [-3.51, 2.05, 21.98], [-3.58, -0.02, 22.66], [-3.34, 1.91, 24.29], [-3.72, -0.13, 24.87], [-1.17, 1.06, 26.17], [-5.34, -1.03, 6.64], [-0.0, 6.16, 7.44], [-3.56, 4.11, 8.17], [-5.34, 3.08, 9.57], [-3.57, -2.06, 10.31], [-0.0, 2.06, 11.04], [-3.56, -2.06, 12.51], [-5.34, -1.03, 13.24], [0.0, 0.0, 13.96], [-5.34, -1.03, 15.42], [0.0, 0.0, 16.14], [-3.56, -2.06, 16.87], [0.0, 0.0, 18.33], [-3.56, 4.11, 19.05], [-5.34, -1.03, 19.78], [-3.61, -2.05, 21.21], [-5.36, -0.98, 21.94], [-5.25, 3.02, 22.78], [-0.12, 2.12, 24.1], [-5.3, 3.02, 24.85], [-3.67, 4.08, 25.54], [-1.78, 5.14, 6.64], [-1.78, 3.08, 7.44], [-5.34, 1.03, 8.17], [-1.78, 3.08, 9.57], [-0.01, 4.11, 10.31], [-1.78, 5.14, 11.04], [0.0, 4.11, 12.51], [-1.78, -1.03, 13.24], [-1.78, 3.09, 13.96], [-1.78, -1.03, 15.42], [-1.78, 3.09, 16.14], [0.0, 4.11, 16.87], [-1.78, 3.09, 18.33], [0.0, 4.11, 19.05], [-1.78, -1.03, 19.78], [-5.34, 1.04, 21.23], [-1.81, 5.12, 21.96], [-1.83, 3.15, 22.63], [-1.81, -0.97, 24.24], [-1.8, 3.16, 25.03], [-5.27, 1.07, 25.81], [-2.56, 2.57, 41.43], [-4.35, 2.56, 39.21], [-3.46, 4.1, 38.05], [-2.57, 2.56, 36.92], [-4.35, 2.56, 34.68], [-2.57, 2.56, 32.4], [-3.47, 4.1, 31.33], [-4.35, 2.56, 30.03], [-2.57, 2.56, 28.76], [-3.41, 4.11, 27.65], [-2.56, -0.52, 41.43], [-4.35, -0.52, 39.21], [-3.46, 1.02, 38.05], [-2.57, -0.52, 36.92], [-4.35, -0.52, 34.68], [-2.57, -0.53, 32.4], [-3.47, 1.02, 31.33], [-4.36, -0.53, 30.04], [-2.58, -0.5, 28.75], [-3.5, 1.03, 27.7], [-5.23, 1.02, 41.43], [-1.68, 4.1, 39.21], [-0.79, 5.65, 38.05], [-5.24, 1.02, 36.92], [-1.68, 4.1, 34.68], [-5.24, 1.02, 32.4], [-0.79, 5.64, 31.33], [-1.68, 4.1, 30.05], [-5.25, 1.02, 28.77], [-0.84, 5.65, 27.71], [-5.23, -2.06, 41.43], [-1.68, 1.02, 39.21], [-0.79, 2.56, 38.05], [-5.24, -2.07, 36.92], [-1.68, 1.02, 34.68], [-5.24, -2.07, 32.4], [-0.79, 2.56, 31.33], [-1.69, 1.02, 30.06], [-5.23, -2.09, 28.74], [-0.83, 2.54, 27.72]], "largest_force_eV_per_A": 0.048}, "run_times": ["structure search with the learned potential PET-MAD and D3 (103 atoms): 173 s on 16 vCPUs (AMD EPYC).", "r²SCAN+rVV10 potentials and edges of a bulk crystal in our DFT code (3 atoms): 7 s on 16 vCPUs (Intel Xeon).", "HSE06 band edges of a bulk crystal in our DFT code (3 atoms): 8 s on 16 vCPUs (Intel Xeon).", "r²SCAN+rVV10 relaxation of a slab in our DFT code, 7 runs (40 to 103 atoms): 27 to 895 s each on 16 vCPUs (AMD EPYC).", "r²SCAN+rVV10 single point of a slab in our DFT code, 7 runs (40 to 103 atoms): 31 to 351 s each on 16 vCPUs (AMD EPYC)."]}